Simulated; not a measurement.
{"series": "Thermal ALD on θ-CuAl₂(001) from [Cu(Me-amd)]2", "what_changes": "the co-reactant", "about": "These values are gathered from the members' own records, and the series may have further members that aren't given here. A pair of members is compared in the methods that have both. The methods disagree on it if two put it in opposite orders, each by more than any stated margin, and it's otherwise too close to tell if one is within that margin. Signs are counted likewise. A percentage is null where the mean size is within the margin. Agreement between methods doesn't show that they're right.", "quantities": [{"quantity": "the width of the film's window of self-limited growth up to 400 °C, in K (25 for each temperature in it)", "methods_and_checks": ["Our own mean-field simulations of thermal ALD on one face of the film, every 25 °C from 50 to 650 °C, with rate constants from plane-wave DFT: rev-vdW-DF2's structures and vibrations, and each functional's single points. Doses are 10 Pa of the precursor for 2 s and 100 Pa of each co-reactant for 10 s. optB88-vdW is close kin to rev-vdW-DF2, and RPBE has no dispersion, which can give a molecule a false barrier to landing. The model has only the film's own surface and buries free carbon only where a quantity says so, so it can miss the decomposition that ends a real window. It assumes that by-products never return, so that an uphill cycle can run, that a dose of Si or B limits itself, and that just one layer of a compound film can react in a cycle, and mixes freely. It also assumes that H and a co-reactant's own species don't crowd the precursor's, though in DFT's layers they do. Many windows rest on that, so a note gives rev-vdW-DF2's value with shared crowding where it differs. Each cycle has its own list of steps, whose choice can change a carbon-bearing precursor's growth hundreds of times, and decide whether there is any. A full layer can jam, since a step's products need their whole size in it, which can give a false lack of growth. Growth can be very sensitive to those sizes: making one residue 7% smaller cut one cycle's a hundredfold, and giving fragments that differ only in H their own sizes, in place of one, moved some onsets by over 200 K, in several functionals alike. Growth counts as the film's where it's near its composition, the precursor doesn't go on depositing with its residues, and no one foreign solid stays favoured, with over one atom a nm² of its foreign elements on the face, through all the doses (in unlimited growth, the precursor's) of the last cycle, or of most of the last ones where they swing. One usually is after some dose, so a real film may be impure. Growth doesn't count as self-limited where a longer dose of the precursor, or of a co-reactant with Al or Zn, was found to raise the deposit steeply, to several layers. All four functionals put every checked deposition from a halide, a carbonyl or RuO4 too far uphill, by about half of its enthalpy's mean size, so a lack of growth, or etching, may be false even where they agree. This model missed our pass mark against published processes (70% of each outcome right, and temperatures within 50 K, better than guessing their median and 75% in order). So did an earlier version, whose cases guided its changes. It ran at its own doses, on flat faces, and is fitted to no case, but wasn't built blind to any. Growth counted, self-limited or not, at any temperature that the paper tried, unless one foreign solid stayed favoured. The figures are rev-vdW-DF2's. Its new cases are too few for a pass. Of 6 processes that grew the metal, it grew it in 3, but all of those are just old cases with one more dose. In 6 that grew an oxide or a nitride, it grew no metal, but nothing else either. For 7 precursors, its temperatures of decomposition were a mean 219 K from the published ones (42% of the absolute temperature; +162 K with its sign), or 120 K (23%; +40 K) if their carbon can become graphite, against 85 K for guessing their median. Many of the published ones are only upper bounds, and one is disputed. On the old cases, which are no test of the changes, it grew the metal in 19 of the 24 that did (RPBE in 4, and rev-vdW-DF2 in 2 if every adsorbate crowds every other), and wrongly in 3 of the 11 that didn't. It was off by 78 K (16%; +58 K) in 18 lowest reported temperatures of growth, against 47 K for guessing, and by 267 K (50%; +255 K) in 8 of decomposition, or 126 K (24%; +37 K) with graphite, against 86 K. Temperatures outside 50 to 650 °C count as those ends, and without graphite 9 of the 15 precursors didn't decompose below 650 °C. Most of the processes that grew the metal burn the ligands of Ru, Rh or Ir, and none confirms the model's growth from a chloride, or of a silicide or an aluminide. The model also missed our pass mark on published processes for Co, Cu, Ni, Pt, W and four nitrides, with no silicide or aluminide among them. They were listed beforehand, but the model was then changed after runs on closely related cycles, and a few weren't calculated. In rev-vdW-DF2 it grew the metal in 13 of 15 that did (7 if every adsorbate crowds every other, and 4 in RPBE), though two of those were only a Cu precursor's own decomposition. The count stayed at 13 until more of nitrogen's steps were added, which made it 14, but that came after these results had been seen, so the gain is no test. It grew the metal in just 2 of 12 more that had been set aside as poorer tests. It grew a conducting nitride in 2 of 10 that did, and only from 450 °C. Of 28 that gave an oxide, another nitride or nothing, it wrongly grew the conductor in 11 (4 with that crowding), and nothing in 14. With O₂ or O₃ as the only co-reactant, all 12 processes of Co, Cu, Ni and W really gave oxides, but it gave the metal in 7. It was off by a mean 122 K (23% of the absolute temperature; +89 K with its sign) in 11 lowest reported temperatures of growth, most of all on the nitrides, against 79 K for guessing their median. In 11 temperatures of decomposition, many only bounds and none on Cu or Ni, it was off by 264 K (51%; +264 K), or 135 K (26%; +84 K) with graphite, against 66 K. Those figures count as 650 °C the 2 that didn't grow below that, and the 7 that didn't decompose (1 with graphite)."], "members": [{"member": "Al(C2H5)3", "note": "Any metal from the precursor by itself grows at this compound face's rates, though it would soon cover the face, so such growth may be false. As the precursor lands, a ligand already lets go of much of its hold on the metal, so its binding includes that, and its first barriers aren't those of the whole molecule. Whether a search finds such a form is partly chance, and can make similar precursors' binding differ by over 2 eV. The precursor's carbon has no sink in the model's main runs, so any that stays shuts the face, and limits the growth by assumption. A lack of deposition by the precursor alone, or a window's upper end, is therefore no sign that it's stable. In the other limit, if its carbon can also become graphite with no barrier, which may be too easy, the precursor alone first goes on depositing at 625 °C in rev-vdW-DF2. Only bare C atoms and chains become graphite, so any other fragments can jam the face, and delay that by over 100 K. Near or below the simulated amounts of Cu* and N*, DFT's layers rebuild the face or react, so their saturation is unsure, and a real face may go on reacting.", "rev-vdW-DF2": 0.0, "r²SCAN+rVV10": 0.0, "optB88-vdW": 0.0, "RPBE": 0.0}, {"member": "Al(CH3)2Cl and then H2", "note": "Any metal from the precursor by itself grows at this compound face's rates, though it would soon cover the face, so such growth may be false. As the precursor lands, a ligand already lets go of much of its hold on the metal, so its binding includes that, and its first barriers aren't those of the whole molecule. Whether a search finds such a form is partly chance, and can make similar precursors' binding differ by over 2 eV. The precursor's carbon has no sink in the model's main runs, so any that stays shuts the face, and limits the growth by assumption. A lack of deposition by the precursor alone, or a window's upper end, is therefore no sign that it's stable. In the other limit, if its carbon can also become graphite with no barrier, which may be too easy, the precursor alone first goes on depositing at 625 °C in rev-vdW-DF2. Only bare C atoms and chains become graphite, so any other fragments can jam the face, and delay that by over 100 K. Growth counts as self-limited at 575 to 650 °C in RPBE, but may not be saturated, since at up to 100 K less the deposit rises steeply with a longer dose. At 200 °C in RPBE, where no growth is given, Cu starts to deposit within 200 more cycles, though perhaps not as the pure film. A functional was run so long at one temperature at most, so growth may start late at others too. At 175 °C in rev-vdW-DF2; 325 °C in r²SCAN+rVV10; 175 to 200 °C in optB88-vdW the cycles don't settle, but swing, and their mean is given. Such swings need the model's uniform layer, and may not be real. Near or below the simulated amounts of Cu* and N*, DFT's layers rebuild the face or react, so their saturation is unsure, and a real face may go on reacting.", "rev-vdW-DF2": 0.0, "r²SCAN+rVV10": 0.0, "optB88-vdW": 0.0, "RPBE": 0.0}, {"member": "Al(CH3)3", "note": "Any metal from the precursor by itself grows at this compound face's rates, though it would soon cover the face, so such growth may be false. As the precursor lands, a ligand already lets go of much of its hold on the metal, so its binding includes that, and its first barriers aren't those of the whole molecule. Whether a search finds such a form is partly chance, and can make similar precursors' binding differ by over 2 eV. The precursor's carbon has no sink in the model's main runs, so any that stays shuts the face, and limits the growth by assumption. A lack of deposition by the precursor alone, or a window's upper end, is therefore no sign that it's stable. In the other limit, if its carbon can also become graphite with no barrier, which may be too easy, the precursor alone first goes on depositing at 625 °C in rev-vdW-DF2. Only bare C atoms and chains become graphite, so any other fragments can jam the face, and delay that by over 100 K. Near or below the simulated amounts of Cu* and N*, DFT's layers rebuild the face or react, so their saturation is unsure, and a real face may go on reacting.", "rev-vdW-DF2": 0.0, "r²SCAN+rVV10": 0.0, "optB88-vdW": 0.0, "RPBE": 0.0}, {"member": "Al(CH3)3 and then H2", "note": "Any metal from the precursor by itself grows at this compound face's rates, though it would soon cover the face, so such growth may be false. As the precursor lands, a ligand already lets go of much of its hold on the metal, so its binding includes that, and its first barriers aren't those of the whole molecule. Whether a search finds such a form is partly chance, and can make similar precursors' binding differ by over 2 eV. The precursor's carbon has no sink in the model's main runs, so any that stays shuts the face, and limits the growth by assumption. A lack of deposition by the precursor alone, or a window's upper end, is therefore no sign that it's stable. In the other limit, if its carbon can also become graphite with no barrier, which may be too easy, the precursor alone first goes on depositing at 625 °C in rev-vdW-DF2. Only bare C atoms and chains become graphite, so any other fragments can jam the face, and delay that by over 100 K. At 325 °C in r²SCAN+rVV10; 175 to 200 °C in optB88-vdW the cycles don't settle, but swing, and their mean is given. Such swings need the model's uniform layer, and may not be real. Near or below the simulated amounts of Cu* and N*, DFT's layers rebuild the face or react, so their saturation is unsure, and a real face may go on reacting.", "rev-vdW-DF2": 0.0, "r²SCAN+rVV10": 0.0, "optB88-vdW": 0.0, "RPBE": 0.0}, {"member": "Al(CH3CH(CH2)CH3)3", "note": "Any metal from the precursor by itself grows at this compound face's rates, though it would soon cover the face, so such growth may be false. As the precursor lands, a ligand already lets go of much of its hold on the metal, so its binding includes that, and its first barriers aren't those of the whole molecule. Whether a search finds such a form is partly chance, and can make similar precursors' binding differ by over 2 eV. The precursor's carbon has no sink in the model's main runs, so any that stays shuts the face, and limits the growth by assumption. A lack of deposition by the precursor alone, or a window's upper end, is therefore no sign that it's stable. In the other limit, if its carbon can also become graphite with no barrier, which may be too easy, the precursor alone first goes on depositing at 625 °C in rev-vdW-DF2. Only bare C atoms and chains become graphite, so any other fragments can jam the face, and delay that by over 100 K. At 325 °C in optB88-vdW the cycles don't settle, but swing, and their mean is given. Such swings need the model's uniform layer, and may not be real. Near or below the simulated amounts of Cu* and N*, DFT's layers rebuild the face or react, so their saturation is unsure, and a real face may go on reacting.", "rev-vdW-DF2": 0.0, "r²SCAN+rVV10": 0.0, "optB88-vdW": 0.0, "RPBE": 0.0}, {"member": "Al(N(CH3)2)3 and then H2", "note": "Any metal from the precursor by itself grows at this compound face's rates, though it would soon cover the face, so such growth may be false. At 225 to 275 °C in rev-vdW-DF2; 300 °C in r²SCAN+rVV10; 225 to 250 °C in optB88-vdW; 275 to 300 °C in RPBE the deposit rises in step with the precursor's dose, though the precursor alone deposits almost nothing. That run has only the shared steps, and may crowd the precursor's own O, N or Si differently, so either result may be false. As the precursor lands, a ligand already lets go of much of its hold on the metal, so its binding includes that, and its first barriers aren't those of the whole molecule. Whether a search finds such a form is partly chance, and can make similar precursors' binding differ by over 2 eV. The precursor's carbon has no sink in the model's main runs, so any that stays shuts the face, and limits the growth by assumption. A lack of deposition by the precursor alone, or a window's upper end, is therefore no sign that it's stable. In the other limit, if its carbon can also become graphite with no barrier, which may be too easy, the precursor alone first goes on depositing at 625 °C in rev-vdW-DF2. Only bare C atoms and chains become graphite, so any other fragments can jam the face, and delay that by over 100 K. At 275 °C in r²SCAN+rVV10, where no growth is given, Cu starts to deposit within 200 more cycles, though perhaps not as the pure film. A functional was run so long at one temperature at most, so growth may start late at others too. At 150 to 200 °C in RPBE the cycles don't settle, but swing, and their mean is given. Such swings need the model's uniform layer, and may not be real. Near or below the simulated amounts of Cu*, CH* and N*, DFT's layers rebuild the face or react, so their saturation is unsure, and a real face may go on reacting.", "rev-vdW-DF2": 0.0, "r²SCAN+rVV10": 0.0, "optB88-vdW": 0.0, "RPBE": 0.0}, {"member": "AlCl3 and then H2", "note": "Any metal from the precursor by itself grows at this compound face's rates, though it would soon cover the face, so such growth may be false. As the precursor lands, a ligand already lets go of much of its hold on the metal, so its binding includes that, and its first barriers aren't those of the whole molecule. Whether a search finds such a form is partly chance, and can make similar precursors' binding differ by over 2 eV. The precursor's carbon has no sink in the model's main runs, so any that stays shuts the face, and limits the growth by assumption. A lack of deposition by the precursor alone, or a window's upper end, is therefore no sign that it's stable. In the other limit, if its carbon can also become graphite with no barrier, which may be too easy, the precursor alone first goes on depositing at 625 °C in rev-vdW-DF2. Only bare C atoms and chains become graphite, so any other fragments can jam the face, and delay that by over 100 K. At 175 °C in rev-vdW-DF2; 175 to 200 °C in optB88-vdW the cycles don't settle, but swing, and their mean is given. Such swings need the model's uniform layer, and may not be real. Near or below the simulated amounts of Cu*, Cl* and N*, DFT's layers rebuild the face or react, so their saturation is unsure, and a real face may go on reacting.", "rev-vdW-DF2": 0.0, "r²SCAN+rVV10": 0.0, "optB88-vdW": 0.0, "RPBE": 0.0}, {"member": "AlH(CH3)2", "note": "Any metal from the precursor by itself grows at this compound face's rates, though it would soon cover the face, so such growth may be false. As the precursor lands, a ligand already lets go of much of its hold on the metal, so its binding includes that, and its first barriers aren't those of the whole molecule. Whether a search finds such a form is partly chance, and can make similar precursors' binding differ by over 2 eV. The precursor's carbon has no sink in the model's main runs, so any that stays shuts the face, and limits the growth by assumption. A lack of deposition by the precursor alone, or a window's upper end, is therefore no sign that it's stable. In the other limit, if its carbon can also become graphite with no barrier, which may be too easy, the precursor alone first goes on depositing at 625 °C in rev-vdW-DF2. Only bare C atoms and chains become graphite, so any other fragments can jam the face, and delay that by over 100 K. At 100 °C in rev-vdW-DF2; 200 °C in optB88-vdW the cycles don't settle, but swing, and their mean is given. Such swings need the model's uniform layer, and may not be real. Near or below the simulated amounts of N*, DFT's layers rebuild the face or react, so their saturation is unsure, and a real face may go on reacting.", "rev-vdW-DF2": 0.0, "r²SCAN+rVV10": 0.0, "optB88-vdW": 0.0, "RPBE": 0.0}, {"member": "AlH3(N(CH3)3)", "note": "Any metal from the precursor by itself grows at this compound face's rates, though it would soon cover the face, so such growth may be false. As the precursor lands, a ligand already lets go of much of its hold on the metal, so its binding includes that, and its first barriers aren't those of the whole molecule. Whether a search finds such a form is partly chance, and can make similar precursors' binding differ by over 2 eV. The precursor's carbon has no sink in the model's main runs, so any that stays shuts the face, and limits the growth by assumption. A lack of deposition by the precursor alone, or a window's upper end, is therefore no sign that it's stable. In the other limit, if its carbon can also become graphite with no barrier, which may be too easy, the precursor alone first goes on depositing at 625 °C in rev-vdW-DF2. Only bare C atoms and chains become graphite, so any other fragments can jam the face, and delay that by over 100 K. At 50 °C in RPBE the cycles don't settle, but swing, and their mean is given. Such swings need the model's uniform layer, and may not be real. Near or below the simulated amounts of Cu*, CH* and N*, DFT's layers rebuild the face or react, so their saturation is unsure, and a real face may go on reacting.", "rev-vdW-DF2": 0.0, "r²SCAN+rVV10": 0.0, "optB88-vdW": 0.0, "RPBE": 0.0}, {"member": "AlI3 and then H2", "note": "Any metal from the precursor by itself grows at this compound face's rates, though it would soon cover the face, so such growth may be false. As the precursor lands, a ligand already lets go of much of its hold on the metal, so its binding includes that, and its first barriers aren't those of the whole molecule. Whether a search finds such a form is partly chance, and can make similar precursors' binding differ by over 2 eV. The precursor's carbon has no sink in the model's main runs, so any that stays shuts the face, and limits the growth by assumption. A lack of deposition by the precursor alone, or a window's upper end, is therefore no sign that it's stable. In the other limit, if its carbon can also become graphite with no barrier, which may be too easy, the precursor alone first goes on depositing at 625 °C in rev-vdW-DF2. Only bare C atoms and chains become graphite, so any other fragments can jam the face, and delay that by over 100 K. At 175 to 200 °C in optB88-vdW the cycles don't settle, but swing, and their mean is given. Such swings need the model's uniform layer, and may not be real. Up to 400 °C the film is etched as CuI in only some functionals (350 to 400 °C in RPBE), so that may be their error. At 350 °C that gas's vapour pressure is about 1e-5 Pa in rev-vdW-DF2, 1e-9 Pa in r²SCAN+rVV10, 1e-6 Pa in optB88-vdW and 1e2 Pa in RPBE. Near or below the simulated amounts of Cu*, I* and N*, DFT's layers rebuild the face or react, so their saturation is unsure, and a real face may go on reacting.", "rev-vdW-DF2": 0.0, "r²SCAN+rVV10": 0.0, "optB88-vdW": 0.0, "RPBE": 0.0}], "agreement": {"margin": 25.0, "all methods but RPBE": {"on_each_member's_sign": {"agree": 0, "disagree": 0, "too_close_to_tell": 10}, "on_each_pair's_order": {"agree": 0, "disagree": 0, "too_close_to_tell": 45}}, "all methods": {"on_each_member's_sign": {"agree": 0, "disagree": 0, "too_close_to_tell": 10}, "on_each_pair's_order": {"agree": 0, "disagree": 0, "too_close_to_tell": 45}}, "r²SCAN+rVV10 against rev-vdW-DF2": {"on_each_member's_sign": {"agree": 0, "disagree": 0, "too_close_to_tell": 10}, "on_each_pair's_order": {"agree": 0, "disagree": 0, "too_close_to_tell": 45}, "mean_difference": 0.0, "mean_absolute_difference_as_percent_of_the_mean_size": null, "mean_absolute_difference_in_changes_between_members_as_percent_of_their_mean_size": null}, "optB88-vdW against rev-vdW-DF2": {"on_each_member's_sign": {"agree": 0, "disagree": 0, "too_close_to_tell": 10}, "on_each_pair's_order": {"agree": 0, "disagree": 0, "too_close_to_tell": 45}, "mean_difference": 0.0, "mean_absolute_difference_as_percent_of_the_mean_size": null, "mean_absolute_difference_in_changes_between_members_as_percent_of_their_mean_size": null}, "RPBE against rev-vdW-DF2": {"on_each_member's_sign": {"agree": 0, "disagree": 0, "too_close_to_tell": 10}, "on_each_pair's_order": {"agree": 0, "disagree": 0, "too_close_to_tell": 45}, "mean_difference": 0.0, "mean_absolute_difference_as_percent_of_the_mean_size": null, "mean_absolute_difference_in_changes_between_members_as_percent_of_their_mean_size": null}}}]}